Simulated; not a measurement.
{"material": "Fm-3m Rh₂P(111) on P-3m1 CaMg₂N₂(0001)", "family": "metals on semiconductors and insulators", "design": {"substrate": "CaMg2N2", "film": "Rh2P", "fit": 1}, "method": "One abrupt interface between two stoichiometric slabs in vacuum, at 0 K, with the film strained to the substrate. Indices are on the axes of each space group's standard setting. Each crystal was relaxed beforehand in r²SCAN+rVV10 in VASP. The learned potential PET-MAD ranked its faces and endings, and with D3 chose the arrangement, and but for magnetic metals and some other magnets set the film's thinning and inner displacements and each slab's far face, which DFT holds as they are. r²SCAN+rVV10 in our DFT code (PAW, 480 eV, dipole correction) relaxed up to 6 Å on each side of the interface, and the same atoms of each slab alone, for up to three pairs of endings. The values are those of the pair with the highest work of separation less the cost of its two cuts, which is the potential's less what the bare slabs gain in DFT. Band edges are those of the unstrained bulk crystals in HSE06, plus any spin–orbit shift from r²SCAN in VASP, lined up by the atoms' potentials in each slab's middle, and followed to the interface along any field there.", "check_against_measurements": {"summary": "The barriers were compared with published measurements on 249 pairs, whatever face was measured and with a pair's two barriers related by its measured gap, and were 0.45 eV off for electrons and 0.53 for holes (root mean square), with the largest misses on wide gaps. Their differences between two substrates under one metal beat predicting none, though for electrons only narrowly without the gaps of over 5 eV, but those between two metals on one substrate didn't: they were 0.44 eV off against 0.38, though 70% of those measured at 0.2 eV or more had the right sign. The works were compared with those of 62 pairs, mostly from liquid drops on ceramics or glass and then raised by 28% (the median by which the solid metals' calculated surface energies exceed their liquids' measured surface tensions), and were 0.76 J/m² too high on average, most of all on nitrides, SiC and diamond, and their differences were worse than predicting none (1.04 against 0.54 J/m²). The dipole is unchecked. Where two metals' barriers were calculated to differ by 0.65 eV or more, the measured difference was typically a third of that, so a ranking of metals is the calculation's, and may not hold in real contacts. The 25 electron barriers that were calculated at 0.6 eV or less, with 1.5 eV or more for holes, were 0.5 eV too low on average. About a fifth of the library was added after this comparison: most of its magnets, ordered alloys and semimetals, every crystal of over 24 atoms, and those with Pr, Nd or a noble gas. Eleven electron barriers with those metals, seven of them Cr's, were then 0.77 eV off, or 0.43 without Cr on BN, which was 2.2 eV too low. Three more were stopped unfinished.", "properties": {"electron barrier": {"bar": "missed, with an error in a change of substrate of 0.63 eV, against a bar of 0.40 and 1.31 for predicting no change", "least_change_taken_as_resolved": "0.65 eV"}, "hole barrier": {"bar": "missed, with an error in a change of substrate of 0.80 eV, against a bar of 0.40 and 1.71 for predicting no change", "least_change_taken_as_resolved": "0.8 eV"}}, "failed": {"a barrier's change between two metals on one substrate": "an error of 0.44 eV, against a bar of 0.40 and 0.38 for predicting no change", "work of separation": "an error in a change of 1.04 J/m², against a bar of 0.45 and 0.54 for predicting no change"}}, "known_limit": "Against measurements of liquid metals on crystals with a gap, this method's works of separation did worse than predicting no change. They are those of ideal, clean faces, and can be many times the measured ones, above all on diamond, SiC and nitrides.", "warnings": ["Nothing tests how far the two crystals would react in time, or whether this interface could be grown. Other faces, endings or oxygen contents can give very different values."], "substrate": {"formula": "CaMg2N2", "space_group": "P-3m1", "lattice_lengths_A": [3.523, 3.523, 6.041], "face": "(0001)", "cells_in_the_ending": 1, "outer_planes_before_relaxing": "Mg, N at 0.6 Å, Ca at 2.2 Å", "on_the_relaxed_bare_face": "each element's outermost atom lies at a depth of 0.0 Å for Mg, 0.6 Å for N and 2.2 Å for Ca", "hse06_gap_eV": 3.31, "r2scan_rvv10_gap_without_spin_orbit_coupling_eV": 2.78, "spin_orbit_coupling_included": false, "bare_ionisation_energy_eV": 3.78, "bare_electron_affinity_eV": 0.47}, "film": {"formula": "Rh2P", "space_group": "Fm-3m", "lattice_lengths_A": [5.498, 5.498, 5.498], "face": "(111)", "cells_in_the_ending": 1, "outer_planes_before_relaxing": "Rh, P at 0.8 Å, Rh at 1.6 Å", "on_the_relaxed_bare_face": "each element's outermost atom lies at a depth of 0.0 Å for Rh and 0.6 Å for P", "note": "The lattice lengths are the unstrained crystal's, and the bare levels the strained film's.", "bare_work_function_eV": 4.82}, "fit": "3 cells of Rh₂P(111) on 4 of CaMg₂N₂(0001), with [11-2] along [11-20], in 43.0 Å² and 96 atoms; the film is strained by +4.6% and +4.6% in the plane and −4.8% along its normal", "values": {"electron_barrier_eV": 2.71, "hole_barrier_eV": 0.6, "work_of_separation_J_per_m2": 1.47, "shortest_distance_across_A": 1.99, "interface_dipole_eV": 1.64}, "standard_errors": {}, "definitions": {"electron_barrier_eV": "The substrate's conduction edge less the Fermi level.", "hole_barrier_eV": "The Fermi level less the substrate's valence edge.", "work_of_separation_J_per_m2": "The energy to part the interface into two relaxed slabs, with the film still strained.", "shortest_distance_across_A": "The shortest distance between an atom of the substrate and one of the film.", "interface_dipole_eV": "How far joining raises the film's levels against the substrate's, from where a common vacuum level puts them."}, "search": ["the learned potential PET-MAD, with D3's dispersion, relaxed 32 placings, and has a work of separation of 1.81 J/m² for this one", "CaMg₂N₂ ends, before relaxing and in one cell of its face, in Mg, N at 0.6 Å, Ca at 2.2 Å", "Rh₂P ends, before relaxing and in one cell of its face, in Rh, P at 0.8 Å, Rh at 1.6 Å"], "other_endings": [], "bonding": "shortest distance across 1.99 Å (Rh–N, the film's atom first); contacts within 1.17 times their covalent radii and 0.7 Å of both atoms' shortest: Rh–N 2.3 per nm² at 1.99 Å, Rh–Mg 9.3 per nm² at 2.57–2.91 Å", "structure": {"cell_A": [[7.046, 0.0, 0.0], [-3.523, 6.102, 0.0], [0.0, 0.0, 43.2]], "symbols": "Mg N Ca N Mg Mg N Ca N Mg Mg N Ca N Mg Mg N Ca N Mg Mg N Ca N Mg Mg N Ca N Mg Mg N Ca N Mg Mg N Ca N Mg Mg N Ca N Mg Mg N Ca N Mg Mg N Ca N Mg Mg N Ca N Mg Rh P Rh Rh P Rh Rh P Rh Rh P Rh Rh P Rh Rh P Rh Rh P Rh Rh P Rh Rh P Rh Rh P Rh Rh P Rh Rh P Rh", "substrate_atoms": 60, "positions_from_the_learned_potential_A": [[1.76, 1.02, 7.14], [0.0, 2.04, 7.73], [0.01, 0.0, 9.34], [1.76, 1.02, 10.96], [0.0, 2.03, 11.51], [1.76, 1.02, 13.2], [-0.0, 2.03, 13.75], [0.0, 0.0, 15.37], [1.76, 1.02, 16.99], [-0.0, 2.03, 17.55], [1.76, 1.02, 19.23], [0.01, 2.03, 19.76], [3.5, 6.09, 21.45], [1.76, 1.02, 23.44], [-0.18, 2.13, 23.74], [0.0, 4.07, 7.14], [-1.76, 5.09, 7.73], [-1.75, 3.06, 9.34], [0.0, 4.07, 10.96], [-1.76, 5.09, 11.51], [-0.0, 4.07, 13.2], [-1.76, 5.09, 13.75], [-1.76, 3.05, 15.37], [-0.0, 4.07, 16.99], [-1.76, 5.09, 17.55], [0.0, 4.07, 19.25], [-1.76, 5.1, 19.76], [-1.76, 3.05, 21.37], [-0.0, 4.07, 22.83], [-1.76, 4.89, 23.73], [5.28, 1.02, 7.14], [3.52, 2.04, 7.73], [3.53, 0.0, 9.34], [5.29, 1.02, 10.96], [3.52, 2.03, 11.51], [5.28, 1.02, 13.2], [3.52, 2.03, 13.75], [3.52, 0.0, 15.37], [5.28, 1.02, 16.99], [3.52, 2.03, 17.55], [5.29, 1.01, 19.25], [3.51, 2.03, 19.76], [0.03, 6.08, 21.43], [5.29, 1.02, 22.82], [3.69, 2.13, 23.73], [3.52, 4.07, 7.14], [1.76, 5.09, 7.73], [1.77, 3.06, 9.34], [3.52, 4.07, 10.96], [1.76, 5.09, 11.51], [3.52, 4.07, 13.2], [1.76, 5.09, 13.75], [1.76, 3.05, 15.37], [3.52, 4.07, 16.99], [1.76, 5.09, 17.55], [3.52, 4.07, 19.25], [1.76, 5.09, 19.77], [1.76, 3.08, 21.45], [3.53, 4.06, 22.82], [1.76, 5.08, 23.62], [-0.59, 1.03, 36.06], [0.58, 3.07, 35.45], [-1.77, 3.07, 34.68], [0.58, 3.07, 33.14], [-1.77, 3.07, 32.41], [-0.59, 1.04, 31.69], [5.27, 3.07, 30.14], [-0.58, 1.04, 29.41], [0.56, 3.13, 28.69], [-0.42, 1.07, 27.15], [0.56, 3.1, 26.37], [5.27, 3.07, 25.99], [2.93, 3.07, 36.06], [-2.94, 5.1, 35.45], [1.76, 5.1, 34.68], [-2.94, 5.1, 33.14], [1.75, 5.11, 32.41], [2.93, 3.07, 31.69], [1.76, 5.1, 30.15], [2.93, 3.06, 29.41], [4.06, 5.05, 28.67], [2.86, 2.9, 27.15], [-2.94, 5.09, 26.36], [1.77, 5.11, 26.18], [-0.59, 5.1, 36.06], [4.1, 1.03, 35.45], [1.76, 1.03, 34.68], [4.1, 1.04, 33.14], [1.75, 1.04, 32.41], [-0.59, 5.1, 31.69], [1.76, 1.03, 30.11], [-0.6, 5.11, 29.42], [4.17, 1.02, 28.68], [-0.69, 5.22, 27.16], [4.12, 1.03, 26.36], [1.76, 1.01, 25.48]], "relaxed_positions_A": [[1.76, 1.02, 7.14], [0.0, 2.04, 7.73], [0.01, 0.0, 9.34], [1.76, 1.02, 10.96], [0.0, 2.03, 11.51], [1.76, 1.02, 13.2], [0.0, 2.03, 13.75], [0.0, 0.0, 15.37], [1.76, 1.02, 16.99], [0.0, 2.03, 17.55], [1.76, 1.02, 19.24], [0.01, 2.03, 19.79], [3.49, 6.08, 21.43], [1.76, 1.02, 23.5], [-0.2, 2.14, 23.75], [0.0, 4.07, 7.14], [-1.76, 5.09, 7.73], [-1.75, 3.06, 9.34], [0.0, 4.07, 10.96], [-1.76, 5.09, 11.51], [0.0, 4.07, 13.2], [-1.76, 5.09, 13.75], [-1.76, 3.05, 15.37], [0.0, 4.07, 16.99], [-1.76, 5.09, 17.55], [0.0, 4.07, 19.24], [-1.76, 5.1, 19.79], [-1.76, 3.05, 21.35], [0.0, 4.07, 22.85], [-1.75, 4.86, 23.74], [5.28, 1.02, 7.14], [3.52, 2.04, 7.73], [3.53, 0.0, 9.34], [5.29, 1.02, 10.96], [3.52, 2.03, 11.51], [5.28, 1.02, 13.2], [3.52, 2.03, 13.75], [3.52, 0.0, 15.37], [5.28, 1.02, 16.99], [3.52, 2.03, 17.55], [5.28, 1.01, 19.24], [3.51, 2.03, 19.79], [0.04, 6.08, 21.43], [5.28, 1.02, 22.84], [3.71, 2.16, 23.74], [3.52, 4.07, 7.14], [1.76, 5.09, 7.73], [1.77, 3.06, 9.34], [3.52, 4.07, 10.96], [1.76, 5.09, 11.51], [3.52, 4.07, 13.2], [1.76, 5.09, 13.75], [1.76, 3.05, 15.37], [3.52, 4.07, 16.99], [1.76, 5.09, 17.55], [3.52, 4.07, 19.25], [1.76, 5.08, 19.81], [1.76, 3.1, 21.43], [3.52, 4.07, 22.84], [1.76, 5.08, 23.65], [-0.59, 1.03, 36.09], [0.58, 3.06, 35.49], [-1.77, 3.06, 34.72], [0.58, 3.07, 33.18], [-1.77, 3.07, 32.45], [-0.59, 1.03, 31.72], [5.27, 3.07, 30.18], [-0.58, 1.03, 29.45], [0.55, 3.14, 28.75], [-0.38, 1.09, 27.19], [0.54, 3.15, 26.45], [5.25, 3.07, 26.01], [2.93, 3.06, 36.09], [-2.94, 5.1, 35.49], [1.76, 5.1, 34.72], [-2.94, 5.1, 33.18], [1.75, 5.1, 32.45], [2.93, 3.07, 31.72], [1.76, 5.1, 30.19], [2.93, 3.04, 29.45], [4.05, 5.04, 28.7], [2.82, 2.87, 27.19], [-2.94, 5.1, 26.4], [1.78, 5.12, 26.22], [-0.59, 5.1, 36.09], [4.1, 1.03, 35.49], [1.76, 1.03, 34.72], [4.1, 1.03, 33.18], [1.75, 1.04, 32.45], [-0.59, 5.1, 31.72], [1.75, 1.03, 30.14], [-0.61, 5.11, 29.46], [4.18, 1.02, 28.71], [-0.69, 5.22, 27.2], [4.12, 1.02, 26.41], [1.77, 0.98, 25.48]], "largest_force_eV_per_A": 0.044}, "run_times": ["structure search with the learned potential PET-MAD and D3 (96 atoms): 268 s on 16 vCPUs (AMD EPYC).", "r²SCAN+rVV10 potentials and edges of a bulk crystal in our DFT code (5 atoms): 5 s on 16 vCPUs (AMD EPYC).", "HSE06 band edges of a bulk crystal in our DFT code (5 atoms): 5 s on 16 vCPUs (AMD EPYC).", "r²SCAN+rVV10 relaxation of a slab in our DFT code, 3 runs (36 to 96 atoms): 60 to 631 s each on 16 vCPUs (Intel Xeon).", "r²SCAN+rVV10 single point of a slab in our DFT code, 3 runs (36 to 96 atoms): 47 to 306 s each on 16 vCPUs (Intel Xeon)."]}